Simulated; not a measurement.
{"material": "amorphous Al₄₅Si₃₉Sc₁₆ oxide", "family": "silicate, aluminate and oxynitride glasses", "design": {"Al": 45, "Mg": 0, "Sr": 0, "La": 0, "Y": 0, "Sc": 16, "Ta": 0, "Ti": 0, "nitrogen": 0}, "nominal_atomic_percent": {"Al": 16.7, "Si": 14.47, "Sc": 5.94, "O": 62.89}, "method": "One small cell of this glass, which a learned potential quenched from the melt. r²SCAN in the DFT code relaxed the atoms without spin, in a cell whose volume the potential had set, and HSE06 was run on the result. A gap lies between a cell's highest filled and lowest empty levels at Γ, so tail and defect states count. The formation energy is from the elements' crystals and O₂ and N₂ molecules, with no correction. The quench is many orders of magnitude faster than any real melt's, and the glass has no hydrogen or pores, so a deposited film may be denser or lighter. This composition may crystallise or unmix when it is really melted.", "check_against_measurements": "None of these values has been checked against measurements.", "atoms_in_the_cell": {"Al": 13, "O": 51, "Sc": 5, "Si": 12}, "shows_crystalline_order": false, "formation_energy_ev_per_atom": -3.113, "r2scan_gap_ev": 4.215, "hse06_gap_ev": 5.6, "relaxation": {"converged": true, "steps": 7, "energy_change_ev": -0.105, "largest_force_left_ev_per_angstrom": 0.036}, "structure_from_the_learned_potential": {"cubic_cell_side_angstrom": 10.183, "positions_angstrom": {"Al": [[8.723, 6.562, 5.175], [3.59, 5.679, 7.136], [1.302, 3.179, 8.47], [5.62, 6.153, 4.549], [6.564, 1.223, 3.693], [2.794, 6.134, 3.213], [5.514, 4.207, 2.561], [7.921, 3.736, 4.59], [5.861, 0.984, 9.607], [4.352, 3.222, 7.587], [2.464, 9.569, 2.985], [1.317, 6.631, 0.413], [8.835, 3.67, 7.801]], "O": [[1.115, 0.139, 3.879], [1.514, 9.403, 6.722], [4.412, 5.459, 3.128], [6.106, 4.365, 0.928], [4.163, 6.475, 5.564], [3.8, 0.503, 3.171], [5.441, 2.373, 2.891], [0.369, 7.91, 1.127], [7.381, 7.897, 1.503], [9.641, 6.837, 6.607], [4.273, 2.017, 6.346], [9.75, 2.509, 8.693], [4.694, 1.084, 0.712], [0.48, 6.335, 9.126], [6.016, 7.659, 3.742], [7.312, 2.173, 10.128], [9.268, 0.718, 5.413], [1.735, 5.289, 4.314], [0.826, 2.887, 5.189], [3.151, 2.957, 2.015], [2.804, 4.06, 7.819], [7.089, 6.236, 5.815], [2.08, 9.848, 1.317], [7.231, 7.356, 9.071], [5.136, 4.712, 7.149], [7.156, 9.913, 10.017], [9.31, 4.85, 4.509], [2.918, 7.128, 0.103], [9.667, 0.291, 1.289], [6.554, 4.6, 3.952], [5.451, 0.372, 8.009], [0.559, 9.791, 9.297], [1.476, 3.414, 0.031], [2.65, 7.898, 3.61], [5.297, 2.839, 9.022], [8.03, 2.252, 3.65], [7.407, 9.943, 3.182], [8.089, 0.695, 7.729], [1.824, 1.453, 7.866], [0.605, 3.455, 2.672], [4.228, 9.578, 5.818], [5.148, 8.409, 0.096], [7.482, 4.427, 8.702], [2.025, 6.555, 6.979], [4.448, 6.979, 8.169], [6.508, 0.919, 5.535], [3.108, 9.273, 8.78], [8.654, 7.728, 3.886], [8.058, 2.966, 6.28], [0.194, 4.496, 7.451], [1.926, 5.423, 1.68]], "Sc": [[6.449, 6.173, 7.726], [8.841, 0.908, 9.549], [9.389, 0.69, 3.275], [2.935, 8.1, 5.697], [1.149, 1.018, 5.679]], "Si": [[6.557, 3.574, 9.799], [1.782, 3.75, 1.541], [4.143, 1.625, 2.086], [1.802, 10.02, 8.209], [0.649, 9.434, 0.765], [0.655, 4.132, 4.207], [8.029, 1.248, 6.274], [5.021, 0.596, 6.498], [7.334, 8.263, 3.083], [6.784, 8.343, 0.061], [0.543, 6.132, 7.547], [3.904, 7.96, 9.38]]}}, "structure_relaxed_by_dft": {"cubic_cell_side_angstrom": 10.183, "positions_angstrom": {"Al": [[8.715, 6.593, 5.178], [3.595, 5.673, 7.158], [1.311, 3.175, 8.47], [5.611, 6.137, 4.562], [6.53, 1.222, 3.686], [2.796, 6.15, 3.223], [5.517, 4.22, 2.536], [7.931, 3.727, 4.576], [5.88, 0.966, 9.594], [4.364, 3.219, 7.588], [2.483, 9.585, 2.992], [1.312, 6.643, 0.405], [8.851, 3.662, 7.808]], "O": [[1.105, 0.149, 3.883], [1.513, 9.425, 6.713], [4.409, 5.454, 3.129], [6.084, 4.368, 0.891], [4.137, 6.461, 5.562], [3.826, 0.518, 3.165], [5.442, 2.385, 2.858], [0.402, 7.924, 1.159], [7.37, 7.871, 1.506], [9.662, 6.856, 6.588], [4.285, 1.997, 6.362], [9.762, 2.486, 8.682], [4.692, 1.083, 0.687], [0.43, 6.356, 9.14], [5.987, 7.64, 3.744], [7.343, 2.166, 10.166], [9.234, 0.671, 5.408], [1.73, 5.308, 4.33], [0.81, 2.892, 5.193], [3.154, 2.962, 1.97], [2.819, 4.05, 7.838], [7.088, 6.238, 5.816], [2.11, 9.888, 1.327], [7.225, 7.374, 9.064], [5.138, 4.716, 7.148], [7.165, 9.906, 10.047], [9.305, 4.857, 4.504], [2.896, 7.152, 0.056], [9.683, 0.271, 1.308], [6.558, 4.594, 3.94], [5.459, 0.31, 8.013], [0.587, 9.807, 9.31], [1.454, 3.46, 0.027], [2.653, 7.915, 3.634], [5.349, 2.798, 8.987], [8.016, 2.222, 3.651], [7.343, 9.933, 3.161], [8.064, 0.712, 7.739], [1.837, 1.459, 7.856], [0.641, 3.483, 2.676], [4.242, 9.551, 5.809], [5.139, 8.418, 0.114], [7.49, 4.414, 8.693], [2.034, 6.556, 7.032], [4.476, 6.988, 8.163], [6.496, 0.91, 5.534], [3.126, 9.279, 8.736], [8.627, 7.767, 3.891], [8.071, 2.962, 6.269], [0.198, 4.506, 7.457], [1.944, 5.449, 1.684]], "Sc": [[6.456, 6.179, 7.746], [8.851, 0.894, 9.562], [9.354, 0.596, 3.293], [2.942, 8.084, 5.725], [1.08, 1.013, 5.694]], "Si": [[6.579, 3.548, 9.793], [1.791, 3.781, 1.528], [4.141, 1.639, 2.053], [1.814, 10.032, 8.198], [0.688, 9.442, 0.774], [0.654, 4.144, 4.21], [8.001, 1.246, 6.28], [5.014, 0.571, 6.517], [7.294, 8.245, 3.079], [6.769, 8.339, 0.07], [0.538, 6.145, 7.563], [3.91, 7.972, 9.361]]}}, "run_times": ["a learned potential's quench at 7 K/ps in LAMMPS, 4 melts to a run, 4 runs (399 to 404 atoms): 2,796 to 4,871 s each on 4 vCPUs (AMD EPYC).", "a learned potential's quench of 6 small cells in LAMMPS (78 atoms): 263 s on 4 vCPUs (Intel Xeon).", "r²SCAN relaxation, 6 runs (78 to 81 atoms): 25 to 61 s each on 16 vCPUs (AMD EPYC, Intel Xeon).", "r²SCAN single point, 6 runs (78 to 81 atoms): 5 to 10 s each on 16 vCPUs (AMD EPYC, Intel Xeon).", "HSE06 single point, 6 runs (78 to 81 atoms): 9 to 21 s each on 16 vCPUs (AMD EPYC, Intel Xeon)."]}